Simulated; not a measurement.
{"series": "Thermal ALD from Ru(tmm)(CO)3 and Al(C2H5)3", "what_changes": "the film or its face", "about": "These values are gathered from the members' own records, and the series may have further members that aren't given here. A pair of members is compared in the methods that have both. The methods disagree on it if two put it in opposite orders, each by more than any stated margin, and it's otherwise too close to tell if one is within that margin. Signs are counted likewise. A percentage is null where the mean size is within the margin. Agreement between methods doesn't show that they're right.", "quantities": [{"quantity": "the lowest temperature at which one dose of the precursor by itself leaves a C atom a nm² in broken ligands, in K", "methods_and_checks": ["Our own mean-field simulations of thermal ALD on one face of the film, every 25 °C from 50 to 650 °C, with rate constants from plane-wave DFT: rev-vdW-DF2's structures and vibrations, and each functional's single points. Doses are 10 Pa of the precursor for 2 s and 100 Pa of each co-reactant for 10 s. optB88-vdW is close kin to rev-vdW-DF2, and RPBE has no dispersion, which can give a molecule a false barrier to landing. The model has only the film's own surface and buries free carbon only where a quantity says so, so it can miss the decomposition that ends a real window. It assumes that by-products never return, so that an uphill cycle can run, that a dose of Si or B limits itself, and that just one layer of a compound film can react in a cycle, and mixes freely. It also assumes that H and a co-reactant's own species don't crowd the precursor's, though in DFT's layers they do. Many windows rest on that, so a note gives rev-vdW-DF2's value with shared crowding where it differs. Each cycle has its own list of steps, whose choice can change a carbon-bearing precursor's growth hundreds of times, and decide whether there is any. A full layer can jam, since a step's products need their whole size in it, which can give a false lack of growth. Growth can be very sensitive to those sizes: making one residue 7% smaller cut one cycle's a hundredfold, and giving fragments that differ only in H their own sizes, in place of one, moved some onsets by over 200 K, in several functionals alike. Growth counts as the film's where it's near its composition, the precursor doesn't go on depositing with its residues, and no one foreign solid stays favoured, with over one atom a nm² of its foreign elements on the face, through all the doses (in unlimited growth, the precursor's) of the last cycle, or of most of the last ones where they swing. One usually is after some dose, so a real film may be impure. Growth doesn't count as self-limited where a longer dose of the precursor, or of a co-reactant with Al or Zn, was found to raise the deposit steeply, to several layers. All four functionals put every checked deposition from a halide, a carbonyl or RuO4 too far uphill, by about half of its enthalpy's mean size, so a lack of growth, or etching, may be false even where they agree. This model missed our pass mark against published processes (70% of each outcome right, and temperatures within 50 K, better than guessing their median and 75% in order). So did an earlier version, whose cases guided its changes. It ran at its own doses, on flat faces, and is fitted to no case, but wasn't built blind to any. Growth counted, self-limited or not, at any temperature that the paper tried, unless one foreign solid stayed favoured. The figures are rev-vdW-DF2's. Its new cases are too few for a pass. Of 6 processes that grew the metal, it grew it in 3, but all of those are just old cases with one more dose. In 6 that grew an oxide or a nitride, it grew no metal, but nothing else either. For 7 precursors, its temperatures of decomposition were a mean 219 K from the published ones (42% of the absolute temperature; +162 K with its sign), or 120 K (23%; +40 K) if their carbon can become graphite, against 85 K for guessing their median. Many of the published ones are only upper bounds, and one is disputed. On the old cases, which are no test of the changes, it grew the metal in 19 of the 24 that did (RPBE in 4, and rev-vdW-DF2 in 2 if every adsorbate crowds every other), and wrongly in 3 of the 11 that didn't. It was off by 78 K (16%; +58 K) in 18 lowest reported temperatures of growth, against 47 K for guessing, and by 267 K (50%; +255 K) in 8 of decomposition, or 126 K (24%; +37 K) with graphite, against 86 K. Temperatures outside 50 to 650 °C count as those ends, and without graphite 9 of the 15 precursors didn't decompose below 650 °C. Most of the processes that grew the metal burn the ligands of Ru, Rh or Ir, and none confirms the model's growth from a chloride, or of a silicide or an aluminide. The model also missed our pass mark on published processes for Co, Cu, Ni, Pt, W and four nitrides, with no silicide or aluminide among them. They were listed beforehand, but the model was then changed after runs on closely related cycles, and a few weren't calculated. In rev-vdW-DF2 it grew the metal in 13 of 15 that did (7 if every adsorbate crowds every other, and 4 in RPBE), though two of those were only a Cu precursor's own decomposition. The count stayed at 13 until more of nitrogen's steps were added, which made it 14, but that came after these results had been seen, so the gain is no test. It grew the metal in just 2 of 12 more that had been set aside as poorer tests. It grew a conducting nitride in 2 of 10 that did, and only from 450 °C. Of 28 that gave an oxide, another nitride or nothing, it wrongly grew the conductor in 11 (4 with that crowding), and nothing in 14. With O₂ or O₃ as the only co-reactant, all 12 processes of Co, Cu, Ni and W really gave oxides, but it gave the metal in 7. It was off by a mean 122 K (23% of the absolute temperature; +89 K with its sign) in 11 lowest reported temperatures of growth, most of all on the nitrides, against 79 K for guessing their median. In 11 temperatures of decomposition, many only bounds and none on Cu or Ni, it was off by 264 K (51%; +264 K), or 135 K (26%; +84 K) with graphite, against 66 K. Those figures count as 650 °C the 2 that didn't grow below that, and the 7 that didn't decompose (1 with graphite)."], "members": [{"member": "RuAl(100)", "note": "None up to 923 K in RPBE. With shared crowding, 673 K. Any metal from the precursor by itself grows at this compound face's rates, though it would soon cover the face, so such growth may be false. The precursor's carbon has no sink in the model's main runs, so any that stays shuts the face, and limits the growth by assumption. A lack of deposition by the precursor alone, or a window's upper end, is therefore no sign that it's stable. In the other limit, if its carbon can also become graphite with no barrier, which may be too easy, the precursor alone first goes on depositing at 400 °C in rev-vdW-DF2. Only bare C atoms and chains become graphite, so any other fragments can jam the face, and delay that by over 100 K.", "rev-vdW-DF2": 648.0, "r²SCAN+rVV10": 698.0, "optB88-vdW": 648.0}, {"member": "RuAl(110)", "note": "Perhaps lower in rev-vdW-DF2, r²SCAN+rVV10, optB88-vdW and RPBE. The precursor's carbon has no sink in the model's main runs, so any that stays shuts the face, and limits the growth by assumption. A lack of deposition by the precursor alone, or a window's upper end, is therefore no sign that it's stable. In the other limit, if its carbon can also become graphite with no barrier, which may be too easy, the precursor alone first goes on depositing at 150 °C in rev-vdW-DF2. Only bare C atoms and chains become graphite, so any other fragments can jam the face, and delay that by over 100 K.", "rev-vdW-DF2": 323.0, "r²SCAN+rVV10": 323.0, "optB88-vdW": 323.0, "RPBE": 323.0}], "agreement": {"margin": 25.0, "all methods but RPBE": {"on_each_member's_sign": {"agree": 2, "disagree": 0}, "on_each_pair's_order": {"agree": 1, "disagree": 0}}, "all methods": {"on_each_member's_sign": {"agree": 2, "disagree": 0}, "on_each_pair's_order": {"agree": 1, "disagree": 0}}, "r²SCAN+rVV10 against rev-vdW-DF2": {"on_each_member's_sign": {"agree": 2, "disagree": 0}, "on_each_pair's_order": {"agree": 1, "disagree": 0}, "mean_difference": 25.0, "mean_absolute_difference_as_percent_of_the_mean_size": 5.1, "mean_absolute_difference_in_changes_between_members_as_percent_of_their_mean_size": 15.4}, "optB88-vdW against rev-vdW-DF2": {"on_each_member's_sign": {"agree": 2, "disagree": 0}, "on_each_pair's_order": {"agree": 1, "disagree": 0}, "mean_difference": 0.0, "mean_absolute_difference_as_percent_of_the_mean_size": 0.0, "mean_absolute_difference_in_changes_between_members_as_percent_of_their_mean_size": 0.0}}}, {"quantity": "the lowest temperature at which the precursor by itself goes on depositing if its carbon can also become graphite with no barrier, in K", "methods_and_checks": ["Our own mean-field simulations of thermal ALD on one face of the film, every 25 °C from 50 to 650 °C, with rate constants from plane-wave DFT: rev-vdW-DF2's structures and vibrations, and each functional's single points. Doses are 10 Pa of the precursor for 2 s and 100 Pa of each co-reactant for 10 s. optB88-vdW is close kin to rev-vdW-DF2, and RPBE has no dispersion, which can give a molecule a false barrier to landing. The model has only the film's own surface and buries free carbon only where a quantity says so, so it can miss the decomposition that ends a real window. It assumes that by-products never return, so that an uphill cycle can run, that a dose of Si or B limits itself, and that just one layer of a compound film can react in a cycle, and mixes freely. It also assumes that H and a co-reactant's own species don't crowd the precursor's, though in DFT's layers they do. Many windows rest on that, so a note gives rev-vdW-DF2's value with shared crowding where it differs. Each cycle has its own list of steps, whose choice can change a carbon-bearing precursor's growth hundreds of times, and decide whether there is any. A full layer can jam, since a step's products need their whole size in it, which can give a false lack of growth. Growth can be very sensitive to those sizes: making one residue 7% smaller cut one cycle's a hundredfold, and giving fragments that differ only in H their own sizes, in place of one, moved some onsets by over 200 K, in several functionals alike. Growth counts as the film's where it's near its composition, the precursor doesn't go on depositing with its residues, and no one foreign solid stays favoured, with over one atom a nm² of its foreign elements on the face, through all the doses (in unlimited growth, the precursor's) of the last cycle, or of most of the last ones where they swing. One usually is after some dose, so a real film may be impure. Growth doesn't count as self-limited where a longer dose of the precursor, or of a co-reactant with Al or Zn, was found to raise the deposit steeply, to several layers. All four functionals put every checked deposition from a halide, a carbonyl or RuO4 too far uphill, by about half of its enthalpy's mean size, so a lack of growth, or etching, may be false even where they agree. This model missed our pass mark against published processes (70% of each outcome right, and temperatures within 50 K, better than guessing their median and 75% in order). So did an earlier version, whose cases guided its changes. It ran at its own doses, on flat faces, and is fitted to no case, but wasn't built blind to any. Growth counted, self-limited or not, at any temperature that the paper tried, unless one foreign solid stayed favoured. The figures are rev-vdW-DF2's. Its new cases are too few for a pass. Of 6 processes that grew the metal, it grew it in 3, but all of those are just old cases with one more dose. In 6 that grew an oxide or a nitride, it grew no metal, but nothing else either. For 7 precursors, its temperatures of decomposition were a mean 219 K from the published ones (42% of the absolute temperature; +162 K with its sign), or 120 K (23%; +40 K) if their carbon can become graphite, against 85 K for guessing their median. Many of the published ones are only upper bounds, and one is disputed. On the old cases, which are no test of the changes, it grew the metal in 19 of the 24 that did (RPBE in 4, and rev-vdW-DF2 in 2 if every adsorbate crowds every other), and wrongly in 3 of the 11 that didn't. It was off by 78 K (16%; +58 K) in 18 lowest reported temperatures of growth, against 47 K for guessing, and by 267 K (50%; +255 K) in 8 of decomposition, or 126 K (24%; +37 K) with graphite, against 86 K. Temperatures outside 50 to 650 °C count as those ends, and without graphite 9 of the 15 precursors didn't decompose below 650 °C. Most of the processes that grew the metal burn the ligands of Ru, Rh or Ir, and none confirms the model's growth from a chloride, or of a silicide or an aluminide. The model also missed our pass mark on published processes for Co, Cu, Ni, Pt, W and four nitrides, with no silicide or aluminide among them. They were listed beforehand, but the model was then changed after runs on closely related cycles, and a few weren't calculated. In rev-vdW-DF2 it grew the metal in 13 of 15 that did (7 if every adsorbate crowds every other, and 4 in RPBE), though two of those were only a Cu precursor's own decomposition. The count stayed at 13 until more of nitrogen's steps were added, which made it 14, but that came after these results had been seen, so the gain is no test. It grew the metal in just 2 of 12 more that had been set aside as poorer tests. It grew a conducting nitride in 2 of 10 that did, and only from 450 °C. Of 28 that gave an oxide, another nitride or nothing, it wrongly grew the conductor in 11 (4 with that crowding), and nothing in 14. With O₂ or O₃ as the only co-reactant, all 12 processes of Co, Cu, Ni and W really gave oxides, but it gave the metal in 7. It was off by a mean 122 K (23% of the absolute temperature; +89 K with its sign) in 11 lowest reported temperatures of growth, most of all on the nitrides, against 79 K for guessing their median. In 11 temperatures of decomposition, many only bounds and none on Cu or Ni, it was off by 264 K (51%; +264 K), or 135 K (26%; +84 K) with graphite, against 66 K. Those figures count as 650 °C the 2 that didn't grow below that, and the 7 that didn't decompose (1 with graphite)."], "members": [{"member": "RuAl(100)", "note": "With shared crowding, 698 K. Any metal from the precursor by itself grows at this compound face's rates, though it would soon cover the face, so such growth may be false. The precursor's carbon has no sink in the model's main runs, so any that stays shuts the face, and limits the growth by assumption. A lack of deposition by the precursor alone, or a window's upper end, is therefore no sign that it's stable. In the other limit, if its carbon can also become graphite with no barrier, which may be too easy, the precursor alone first goes on depositing at 400 °C in rev-vdW-DF2. Only bare C atoms and chains become graphite, so any other fragments can jam the face, and delay that by over 100 K.", "rev-vdW-DF2": 673.0, "r²SCAN+rVV10": 698.0, "optB88-vdW": 698.0, "RPBE": 823.0}, {"member": "RuAl(110)", "note": "With shared crowding, 448 K. The precursor's carbon has no sink in the model's main runs, so any that stays shuts the face, and limits the growth by assumption. A lack of deposition by the precursor alone, or a window's upper end, is therefore no sign that it's stable. In the other limit, if its carbon can also become graphite with no barrier, which may be too easy, the precursor alone first goes on depositing at 150 °C in rev-vdW-DF2. Only bare C atoms and chains become graphite, so any other fragments can jam the face, and delay that by over 100 K.", "rev-vdW-DF2": 423.0, "r²SCAN+rVV10": 423.0, "optB88-vdW": 423.0, "RPBE": 423.0}], "agreement": {"margin": 25.0, "all methods but RPBE": {"on_each_member's_sign": {"agree": 2, "disagree": 0}, "on_each_pair's_order": {"agree": 1, "disagree": 0}}, "all methods": {"on_each_member's_sign": {"agree": 2, "disagree": 0}, "on_each_pair's_order": {"agree": 1, "disagree": 0}}, "r²SCAN+rVV10 against rev-vdW-DF2": {"on_each_member's_sign": {"agree": 2, "disagree": 0}, "on_each_pair's_order": {"agree": 1, "disagree": 0}, "mean_difference": 12.5, "mean_absolute_difference_as_percent_of_the_mean_size": 2.3, "mean_absolute_difference_in_changes_between_members_as_percent_of_their_mean_size": 10.0}, "optB88-vdW against rev-vdW-DF2": {"on_each_member's_sign": {"agree": 2, "disagree": 0}, "on_each_pair's_order": {"agree": 1, "disagree": 0}, "mean_difference": 12.5, "mean_absolute_difference_as_percent_of_the_mean_size": 2.3, "mean_absolute_difference_in_changes_between_members_as_percent_of_their_mean_size": 10.0}, "RPBE against rev-vdW-DF2": {"on_each_member's_sign": {"agree": 2, "disagree": 0}, "on_each_pair's_order": {"agree": 1, "disagree": 0}, "mean_difference": 75.0, "mean_absolute_difference_as_percent_of_the_mean_size": 13.7, "mean_absolute_difference_in_changes_between_members_as_percent_of_their_mean_size": 60.0}}}, {"quantity": "the width of the film's window of self-limited growth up to 400 °C, in K (25 for each temperature in it)", "methods_and_checks": ["Our own mean-field simulations of thermal ALD on one face of the film, every 25 °C from 50 to 650 °C, with rate constants from plane-wave DFT: rev-vdW-DF2's structures and vibrations, and each functional's single points. Doses are 10 Pa of the precursor for 2 s and 100 Pa of each co-reactant for 10 s. optB88-vdW is close kin to rev-vdW-DF2, and RPBE has no dispersion, which can give a molecule a false barrier to landing. The model has only the film's own surface and buries free carbon only where a quantity says so, so it can miss the decomposition that ends a real window. It assumes that by-products never return, so that an uphill cycle can run, that a dose of Si or B limits itself, and that just one layer of a compound film can react in a cycle, and mixes freely. It also assumes that H and a co-reactant's own species don't crowd the precursor's, though in DFT's layers they do. Many windows rest on that, so a note gives rev-vdW-DF2's value with shared crowding where it differs. Each cycle has its own list of steps, whose choice can change a carbon-bearing precursor's growth hundreds of times, and decide whether there is any. A full layer can jam, since a step's products need their whole size in it, which can give a false lack of growth. Growth can be very sensitive to those sizes: making one residue 7% smaller cut one cycle's a hundredfold, and giving fragments that differ only in H their own sizes, in place of one, moved some onsets by over 200 K, in several functionals alike. Growth counts as the film's where it's near its composition, the precursor doesn't go on depositing with its residues, and no one foreign solid stays favoured, with over one atom a nm² of its foreign elements on the face, through all the doses (in unlimited growth, the precursor's) of the last cycle, or of most of the last ones where they swing. One usually is after some dose, so a real film may be impure. Growth doesn't count as self-limited where a longer dose of the precursor, or of a co-reactant with Al or Zn, was found to raise the deposit steeply, to several layers. All four functionals put every checked deposition from a halide, a carbonyl or RuO4 too far uphill, by about half of its enthalpy's mean size, so a lack of growth, or etching, may be false even where they agree. This model missed our pass mark against published processes (70% of each outcome right, and temperatures within 50 K, better than guessing their median and 75% in order). So did an earlier version, whose cases guided its changes. It ran at its own doses, on flat faces, and is fitted to no case, but wasn't built blind to any. Growth counted, self-limited or not, at any temperature that the paper tried, unless one foreign solid stayed favoured. The figures are rev-vdW-DF2's. Its new cases are too few for a pass. Of 6 processes that grew the metal, it grew it in 3, but all of those are just old cases with one more dose. In 6 that grew an oxide or a nitride, it grew no metal, but nothing else either. For 7 precursors, its temperatures of decomposition were a mean 219 K from the published ones (42% of the absolute temperature; +162 K with its sign), or 120 K (23%; +40 K) if their carbon can become graphite, against 85 K for guessing their median. Many of the published ones are only upper bounds, and one is disputed. On the old cases, which are no test of the changes, it grew the metal in 19 of the 24 that did (RPBE in 4, and rev-vdW-DF2 in 2 if every adsorbate crowds every other), and wrongly in 3 of the 11 that didn't. It was off by 78 K (16%; +58 K) in 18 lowest reported temperatures of growth, against 47 K for guessing, and by 267 K (50%; +255 K) in 8 of decomposition, or 126 K (24%; +37 K) with graphite, against 86 K. Temperatures outside 50 to 650 °C count as those ends, and without graphite 9 of the 15 precursors didn't decompose below 650 °C. Most of the processes that grew the metal burn the ligands of Ru, Rh or Ir, and none confirms the model's growth from a chloride, or of a silicide or an aluminide. The model also missed our pass mark on published processes for Co, Cu, Ni, Pt, W and four nitrides, with no silicide or aluminide among them. They were listed beforehand, but the model was then changed after runs on closely related cycles, and a few weren't calculated. In rev-vdW-DF2 it grew the metal in 13 of 15 that did (7 if every adsorbate crowds every other, and 4 in RPBE), though two of those were only a Cu precursor's own decomposition. The count stayed at 13 until more of nitrogen's steps were added, which made it 14, but that came after these results had been seen, so the gain is no test. It grew the metal in just 2 of 12 more that had been set aside as poorer tests. It grew a conducting nitride in 2 of 10 that did, and only from 450 °C. Of 28 that gave an oxide, another nitride or nothing, it wrongly grew the conductor in 11 (4 with that crowding), and nothing in 14. With O₂ or O₃ as the only co-reactant, all 12 processes of Co, Cu, Ni and W really gave oxides, but it gave the metal in 7. It was off by a mean 122 K (23% of the absolute temperature; +89 K with its sign) in 11 lowest reported temperatures of growth, most of all on the nitrides, against 79 K for guessing their median. In 11 temperatures of decomposition, many only bounds and none on Cu or Ni, it was off by 264 K (51%; +264 K), or 135 K (26%; +84 K) with graphite, against 66 K. Those figures count as 650 °C the 2 that didn't grow below that, and the 7 that didn't decompose (1 with graphite)."], "members": [{"member": "RuAl(100)", "note": "Any metal from the precursor by itself grows at this compound face's rates, though it would soon cover the face, so such growth may be false. The precursor's carbon has no sink in the model's main runs, so any that stays shuts the face, and limits the growth by assumption. A lack of deposition by the precursor alone, or a window's upper end, is therefore no sign that it's stable. In the other limit, if its carbon can also become graphite with no barrier, which may be too easy, the precursor alone first goes on depositing at 400 °C in rev-vdW-DF2. Only bare C atoms and chains become graphite, so any other fragments can jam the face, and delay that by over 100 K.", "rev-vdW-DF2": 0.0, "r²SCAN+rVV10": 0.0, "optB88-vdW": 0.0, "RPBE": 0.0}, {"member": "RuAl(110)", "note": "The precursor's carbon has no sink in the model's main runs, so any that stays shuts the face, and limits the growth by assumption. A lack of deposition by the precursor alone, or a window's upper end, is therefore no sign that it's stable. In the other limit, if its carbon can also become graphite with no barrier, which may be too easy, the precursor alone first goes on depositing at 150 °C in rev-vdW-DF2. Only bare C atoms and chains become graphite, so any other fragments can jam the face, and delay that by over 100 K.", "rev-vdW-DF2": 0.0, "r²SCAN+rVV10": 0.0, "optB88-vdW": 0.0, "RPBE": 0.0}], "agreement": {"margin": 25.0, "all methods but RPBE": {"on_each_member's_sign": {"agree": 0, "disagree": 0, "too_close_to_tell": 2}, "on_each_pair's_order": {"agree": 0, "disagree": 0, "too_close_to_tell": 1}}, "all methods": {"on_each_member's_sign": {"agree": 0, "disagree": 0, "too_close_to_tell": 2}, "on_each_pair's_order": {"agree": 0, "disagree": 0, "too_close_to_tell": 1}}, "r²SCAN+rVV10 against rev-vdW-DF2": {"on_each_member's_sign": {"agree": 0, "disagree": 0, "too_close_to_tell": 2}, "on_each_pair's_order": {"agree": 0, "disagree": 0, "too_close_to_tell": 1}, "mean_difference": 0.0, "mean_absolute_difference_as_percent_of_the_mean_size": null, "mean_absolute_difference_in_changes_between_members_as_percent_of_their_mean_size": null}, "optB88-vdW against rev-vdW-DF2": {"on_each_member's_sign": {"agree": 0, "disagree": 0, "too_close_to_tell": 2}, "on_each_pair's_order": {"agree": 0, "disagree": 0, "too_close_to_tell": 1}, "mean_difference": 0.0, "mean_absolute_difference_as_percent_of_the_mean_size": null, "mean_absolute_difference_in_changes_between_members_as_percent_of_their_mean_size": null}, "RPBE against rev-vdW-DF2": {"on_each_member's_sign": {"agree": 0, "disagree": 0, "too_close_to_tell": 2}, "on_each_pair's_order": {"agree": 0, "disagree": 0, "too_close_to_tell": 1}, "mean_difference": 0.0, "mean_absolute_difference_as_percent_of_the_mean_size": null, "mean_absolute_difference_in_changes_between_members_as_percent_of_their_mean_size": null}}}]}